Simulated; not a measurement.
{"material": "Cmc2₁ HfGeTe₄(010) on F-43m GaN(110)", "family": "junctions of semiconductors and insulators", "design": {"substrate": "GaN F-43m", "film": "HfGeTe4", "fit": 1}, "method": "One abrupt interface between two stoichiometric slabs in vacuum, at 0 K, with the film strained to the substrate. Indices are on the axes of each space group's standard setting. Each crystal was relaxed beforehand in r²SCAN+rVV10 in VASP. The learned potential PET-MAD ranked its faces and endings, and with D3 chose the arrangement, and but for magnetic metals and some other magnets set the film's thinning and inner displacements and each slab's far face, which DFT holds as they are. r²SCAN+rVV10 in our DFT code (PAW, 480 eV, dipole correction) relaxed up to 6 Å on each side of the interface, and the same atoms of each slab alone, for up to three pairs of endings. The values are those of the pair with the highest work of separation less the cost of its two cuts, which is the potential's less what the bare slabs gain in DFT. Band edges are those of the unstrained bulk crystals in HSE06, plus any spin–orbit shift from r²SCAN in VASP, lined up by the atoms' potentials in each slab's middle, and followed to the interface along any field there.", "check_against_measurements": {"summary": "The valence offsets were compared with published measurements on 103 pairs, whatever face was measured, and the conduction offsets on 40, many of them derived from measured gaps. They were 0.91 and 0.93 eV off (root mean square). Half of the valence offsets were within 0.38 eV, but 19 missed by over 1 eV, and the worst by 3.9 eV. Sorted afterwards, those with a face that is said to be made neutral by a partly filled plane, or with a warning of a field, did no better than predicting no change, and those with a gap of over 6 eV were about 1.2 eV off. The work and the dipole are unchecked. About a fifth of the library was added after this comparison: most of its magnets, ordered alloys and semimetals, every crystal of over 24 atoms, and those with Pr, Nd or a noble gas.", "properties": {"valence offset": {"bar": "missed, with a mean error in a change of 0.92 eV, against a bar of 0.35 and 1.76 for predicting no change", "least_change_taken_as_resolved": "0.95 eV"}, "conduction offset": {"bar": "missed, with a mean error in a change of 0.70 eV, against a bar of 0.35 and 1.42 for predicting no change", "least_change_taken_as_resolved": "0.95 eV"}}}, "known_limit": "Our DFT code often warns that a k-mesh, which is shifted off Γ, lacks the crystal's symmetry. For 107 bulk crystals with that warning, the HSE06 gaps were within 0.1 eV of VASP's. Its effect on the slabs is untested.", "warnings": ["Spin–orbit coupling may close or invert HfGeTe₄'s gap, which these edges don't allow for, so they may be out by a few tenths of an eV.", "Nothing tests how far the two crystals would react in time, or whether this interface could be grown. Other faces, endings or oxygen contents can give very different values."], "substrate": {"formula": "GaN", "space_group": "F-43m", "lattice_lengths_A": [4.497, 4.497, 4.497], "face": "(110)", "cells_in_the_ending": 1, "outer_planes_before_relaxing": "GaN, GaN at 1.6 Å", "on_the_relaxed_bare_face": "each element's outermost atom lies at a depth of 0.0 Å for N and 0.2 Å for Ga", "hse06_gap_eV": 3.0, "r2scan_rvv10_gap_without_spin_orbit_coupling_eV": 2.14, "spin_orbit_coupling_included": true, "bare_ionisation_energy_eV": 6.66, "bare_electron_affinity_eV": 3.66}, "film": {"formula": "HfGeTe4", "space_group": "Cmc2_1", "lattice_lengths_A": [3.98, 16.195, 11.036], "face": "(010)", "cells_in_the_ending": 1, "outer_planes_before_relaxing": "Te, Te at 1.3 Å, Te at 1.6 Å, Hf at 2.2 Å", "on_the_relaxed_bare_face": "each element's outermost atom lies at a depth of 0.0 Å for Te, 2.2 Å for Hf and 3.4 Å for Ge", "note": "The lattice lengths are the unstrained crystal's, and the bare levels the strained film's.", "hse06_gap_eV": 0.65, "r2scan_rvv10_gap_without_spin_orbit_coupling_eV": 0.48, "spin_orbit_coupling_included": true, "bare_ionisation_energy_eV": 4.62, "bare_electron_affinity_eV": 3.96}, "fit": "2 cells of HfGeTe₄(010) on 6 of GaN(110), with [100] along [1-1-1], in 85.8 Å² and 216 atoms; the film is strained by −0.2% and −2.2% in the plane and +1.3% along its normal", "values": {"valence_offset_eV": 1.8, "conduction_offset_eV": -0.55, "work_of_separation_J_per_m2": 0.35, "shortest_distance_across_A": 2.14, "interface_dipole_eV": -0.24, "alignment": "straddling (type I), with the lower conduction edge in HfGeTe₄ and the higher valence edge in HfGeTe₄"}, "standard_errors": {}, "definitions": {"valence_offset_eV": "The film's valence edge less the substrate's.", "conduction_offset_eV": "The film's conduction edge less the substrate's.", "work_of_separation_J_per_m2": "The energy to part the interface into two relaxed slabs, with the film still strained.", "shortest_distance_across_A": "The shortest distance between an atom of the substrate and one of the film.", "interface_dipole_eV": "How far joining raises the film's levels against the substrate's, from where a common vacuum level puts them."}, "search": ["the learned potential PET-MAD, with D3's dispersion, relaxed 32 placings, and has a work of separation of 0.37 J/m² for this one", "GaN ends, before relaxing and in one cell of its face, in GaN, GaN at 1.6 Å", "HfGeTe₄ ends, before relaxing and in one cell of its face, in Te, Te at 1.3 Å, Te at 1.6 Å, Hf at 2.2 Å"], "other_endings": [], "bonding": "shortest distance across 2.14 Å (Te–N, the film's atom first); contacts within 1.17 times their covalent radii and 0.7 Å of both atoms' shortest: Te–N 1.2 per nm² at 2.14 Å, Te–Ga 2.3 per nm² at 2.66–2.88 Å", "structure": {"cell_A": [[6.359, 4.497, 0.0], [-6.359, 8.993, 0.0], [0.0, 0.0, 57.6]], "symbols": "Ga N Ga N Ga N Ga N Ga N Ga N Ga N Ga N Ga N Ga N Ga N Ga N Ga N Ga N Ga N Ga N Ga N Ga N Ga N Ga N Ga N Ga N Ga N Ga N Ga N Ga N Ga N Ga N Ga N Ga N Ga N Ga N Ga N Ga N Ga N Ga N Ga N Ga N Ga N Ga N Ga N Ga N Ga N Ga N Ga N Ga N Ga N Ga N Ga N Ga N Ga N Ga N Ga N Ga N Ga N Ga N Ga N Ga N Ga N Ga N Ga N Ga N Ga N Ga N Ga N Ga N Ga N Ga N Ga N Ga N Ga N Ga N Te Te Te Hf Te Ge Ge Te Hf Te Te Te Te Te Te Hf Te Ge Ge Te Hf Te Te Te Te Te Te Hf Te Ge Ge Te Hf Te Te Te Te Te Te Hf Te Ge Ge Te Hf Te Te Te Te Te Te Hf Te Ge Ge Te Hf Te Te Te Te Te Te Hf Te Ge Ge Te Hf Te Te Te", "substrate_atoms": 144, "positions_from_the_learned_potential_A": [[-1.59, 6.96, 7.45], [0.0, 7.86, 7.22], [-3.18, 4.51, 8.78], [-1.59, 5.61, 8.82], [-1.59, 6.75, 10.43], [-3.18, 7.88, 10.4], [-3.18, 4.5, 11.99], [-1.59, 5.62, 11.99], [-1.59, 6.74, 13.58], [-3.18, 7.87, 13.58], [-0.0, 4.5, 15.17], [-1.59, 5.62, 15.17], [-1.59, 6.74, 16.76], [-0.0, 7.87, 16.76], [-3.18, 4.5, 18.35], [-1.59, 5.62, 18.35], [-1.59, 6.74, 19.94], [-3.18, 7.87, 19.94], [3.17, 8.99, 21.47], [-1.59, 5.6, 21.53], [-1.58, 6.77, 23.08], [-3.16, 7.87, 23.11], [-3.25, 4.62, 24.42], [-1.61, 5.56, 24.68], [-1.59, 11.46, 7.45], [0.0, 12.35, 7.22], [-3.18, 9.01, 8.78], [-1.59, 10.11, 8.82], [-1.59, 11.25, 10.43], [3.18, 3.38, 10.4], [-3.18, 8.99, 11.99], [-1.59, 10.12, 11.99], [-1.59, 11.24, 13.58], [3.18, 3.37, 13.58], [-0.0, 8.99, 15.17], [-1.59, 10.12, 15.17], [-1.59, 11.24, 16.76], [-0.0, 12.37, 16.76], [-3.18, 8.99, 18.35], [-1.59, 10.12, 18.35], [-1.59, 11.25, 19.93], [3.18, 3.37, 19.93], [-3.18, 9.02, 21.51], [-1.58, 10.13, 21.52], [-1.6, 11.27, 23.14], [3.17, 3.37, 23.12], [-3.15, 9.13, 24.6], [-1.6, 10.15, 24.69], [1.59, 2.47, 7.45], [3.18, 3.36, 7.22], [0.0, 0.02, 8.78], [-4.77, 10.11, 8.82], [1.59, 2.26, 10.43], [0.0, 3.38, 10.4], [0.0, 0.0, 11.99], [1.59, 1.12, 11.99], [1.59, 2.25, 13.58], [0.0, 3.37, 13.58], [-3.18, 8.99, 15.17], [1.59, 1.12, 15.17], [1.59, 2.25, 16.76], [3.18, 3.37, 16.76], [0.0, 0.0, 18.35], [1.59, 1.12, 18.35], [1.59, 2.25, 19.94], [-0.0, 3.37, 19.95], [-0.0, 0.02, 21.49], [1.59, 1.14, 21.54], [1.6, 2.24, 23.19], [-0.01, 3.36, 23.2], [0.01, 0.2, 24.5], [-4.75, 10.06, 24.74], [1.59, 6.96, 7.45], [3.18, 7.86, 7.22], [0.0, 4.51, 8.78], [1.59, 5.61, 8.82], [1.59, 6.75, 10.43], [0.0, 7.88, 10.4], [-0.0, 4.5, 11.99], [1.59, 5.62, 11.99], [1.59, 6.74, 13.58], [0.0, 7.87, 13.58], [3.18, 4.5, 15.17], [1.59, 5.62, 15.17], [1.59, 6.74, 16.76], [3.18, 7.87, 16.76], [-0.0, 4.5, 18.35], [1.59, 5.62, 18.35], [1.58, 6.73, 19.94], [-0.0, 7.86, 19.94], [0.0, 4.47, 21.56], [1.58, 5.61, 21.52], [1.56, 6.71, 23.14], [0.0, 7.86, 23.12], [0.04, 4.53, 24.77], [1.57, 5.58, 24.69], [-4.77, 6.96, 7.45], [-3.18, 7.86, 7.22], [0.0, 9.01, 8.78], [1.59, 10.11, 8.82], [-4.77, 6.75, 10.43], [0.0, 12.38, 10.4], [-0.0, 8.99, 11.99], [1.59, 10.12, 11.99], [1.59, 11.24, 13.58], [0.0, 12.37, 13.58], [3.18, 8.99, 15.17], [1.59, 10.12, 15.17], [-4.77, 6.74, 16.76], [-3.18, 7.87, 16.76], [-0.0, 8.99, 18.35], [1.59, 10.12, 18.35], [-4.77, 6.75, 19.92], [0.0, 12.37, 19.93], [0.0, 9.01, 21.49], [1.59, 10.13, 21.51], [-4.77, 6.81, 23.09], [-0.01, 12.38, 23.1], [-0.03, 9.24, 24.47], [1.58, 10.17, 24.61], [-1.59, 2.47, 7.45], [0.0, 3.36, 7.22], [3.18, 4.51, 8.78], [4.77, 5.61, 8.82], [-1.59, 2.26, 10.43], [3.18, 7.88, 10.4], [3.18, 4.5, 11.99], [4.77, 5.62, 11.99], [4.77, 6.74, 13.58], [3.18, 7.87, 13.58], [6.36, 4.5, 15.17], [4.77, 5.62, 15.17], [-1.59, 2.25, 16.76], [-0.0, 3.37, 16.76], [3.18, 4.5, 18.35], [4.77, 5.62, 18.35], [4.77, 6.74, 19.94], [3.17, 7.86, 19.92], [3.17, 4.5, 21.5], [4.76, 5.63, 21.53], [4.77, 6.73, 23.15], [3.17, 7.82, 23.06], [3.18, 4.71, 24.5], [4.77, 5.6, 24.73], [3.2, 2.66, 50.38], [-1.76, 9.65, 49.12], [0.06, 3.72, 48.79], [-4.54, 10.22, 48.23], [-1.86, 6.45, 47.09], [1.42, 5.18, 47.01], [-3.35, 8.55, 46.31], [2.9, 3.07, 46.21], [-2.95, 4.62, 45.07], [-4.69, 7.08, 44.54], [-0.17, 4.02, 44.23], [-1.53, 5.99, 42.89], [1.64, 1.49, 42.25], [-3.34, 8.52, 40.9], [1.66, 4.82, 40.6], [-2.95, 11.36, 40.06], [-3.44, 5.31, 38.9], [-0.17, 4.03, 38.82], [-1.75, 9.65, 38.12], [1.33, 1.94, 38.04], [-1.36, 5.75, 36.87], [-3.1, 8.2, 36.34], [-1.76, 2.89, 36.03], [0.06, 7.11, 34.69], [3.23, 2.61, 34.05], [-1.76, 9.64, 32.7], [0.07, 3.7, 32.4], [-4.55, 10.24, 31.87], [-1.81, 6.47, 30.7], [1.4, 5.14, 30.59], [-3.36, 8.56, 29.95], [2.92, 3.05, 29.86], [-2.84, 4.71, 28.66], [-4.76, 7.09, 28.2], [-0.19, 4.04, 27.61], [-1.89, 6.84, 26.4], [0.02, 0.41, 50.38], [-4.93, 7.4, 49.12], [3.24, 5.97, 48.79], [-1.36, 12.47, 48.23], [1.32, 8.7, 47.09], [-1.76, 2.93, 47.01], [-0.17, 10.79, 46.31], [-0.27, 0.82, 46.21], [0.23, 6.87, 45.07], [-1.51, 9.33, 44.54], [3.01, 6.27, 44.23], [1.65, 8.24, 42.89], [4.82, 3.74, 42.25], [-0.17, 10.77, 40.9], [-1.52, 2.57, 40.6], [-6.13, 9.11, 40.06], [-0.26, 7.56, 38.9], [3.01, 6.27, 38.82], [-4.93, 7.41, 38.12], [4.51, 4.18, 38.04], [1.82, 7.99, 36.87], [0.08, 10.45, 36.34], [1.42, 5.14, 36.03], [-3.12, 4.87, 34.69], [0.05, 0.36, 34.05], [-4.93, 7.39, 32.7], [3.25, 5.95, 32.4], [-1.37, 12.48, 31.89], [1.39, 8.63, 30.65], [-1.73, 2.91, 30.59], [-0.11, 10.77, 30.04], [-0.25, 0.79, 29.86], [0.18, 6.81, 28.6], [-1.53, 9.42, 28.21], [3.04, 6.18, 27.98], [1.87, 8.18, 26.6]], "relaxed_positions_A": [[-1.59, 6.96, 7.45], [0.0, 7.86, 7.22], [-3.18, 4.51, 8.78], [-1.59, 5.61, 8.82], [-1.59, 6.75, 10.43], [-3.18, 7.88, 10.4], [-3.18, 4.5, 11.99], [-1.59, 5.62, 11.99], [-1.59, 6.74, 13.58], [-3.18, 7.87, 13.58], [0.0, 4.5, 15.17], [-1.59, 5.62, 15.17], [-1.59, 6.74, 16.76], [0.0, 7.87, 16.76], [-3.18, 4.5, 18.35], [-1.59, 5.62, 18.35], [-1.59, 6.74, 19.94], [-3.18, 7.87, 19.94], [3.16, 8.99, 21.48], [-1.59, 5.6, 21.54], [-1.59, 6.77, 23.09], [-3.16, 7.88, 23.1], [-3.26, 4.62, 24.44], [-1.62, 5.56, 24.69], [-1.59, 11.46, 7.45], [0.0, 12.35, 7.22], [-3.18, 9.01, 8.78], [-1.59, 10.11, 8.82], [-1.59, 11.25, 10.43], [3.18, 3.38, 10.4], [-3.18, 8.99, 11.99], [-1.59, 10.12, 11.99], [-1.59, 11.24, 13.58], [3.18, 3.37, 13.58], [0.0, 8.99, 15.17], [-1.59, 10.12, 15.17], [-1.59, 11.24, 16.76], [0.0, 12.37, 16.76], [-3.18, 8.99, 18.35], [-1.59, 10.12, 18.35], [-1.59, 11.25, 19.93], [3.18, 3.37, 19.93], [-3.18, 9.02, 21.51], [-1.58, 10.14, 21.52], [-1.6, 11.28, 23.14], [3.17, 3.36, 23.12], [-3.14, 9.15, 24.59], [-1.59, 10.16, 24.69], [1.59, 2.47, 7.45], [3.18, 3.36, 7.22], [0.0, 0.02, 8.78], [-4.77, 10.11, 8.82], [1.59, 2.26, 10.43], [0.0, 3.38, 10.4], [0.0, 0.0, 11.99], [1.59, 1.12, 11.99], [1.59, 2.25, 13.58], [0.0, 3.37, 13.58], [-3.18, 8.99, 15.17], [1.59, 1.12, 15.17], [1.59, 2.25, 16.76], [3.18, 3.37, 16.76], [0.0, 0.0, 18.35], [1.59, 1.12, 18.35], [1.59, 2.25, 19.94], [-0.01, 3.38, 19.96], [-0.0, 0.03, 21.5], [1.59, 1.15, 21.54], [1.59, 2.24, 23.2], [-0.02, 3.36, 23.21], [0.01, 0.21, 24.52], [-4.74, 10.07, 24.75], [1.59, 6.96, 7.45], [3.18, 7.86, 7.22], [0.0, 4.51, 8.78], [1.59, 5.61, 8.82], [1.59, 6.75, 10.43], [0.0, 7.88, 10.4], [0.0, 4.5, 11.99], [1.59, 5.62, 11.99], [1.59, 6.74, 13.58], [0.0, 7.87, 13.58], [3.18, 4.5, 15.17], [1.59, 5.62, 15.17], [1.59, 6.74, 16.76], [3.18, 7.87, 16.76], [0.0, 4.5, 18.35], [1.59, 5.62, 18.35], [1.58, 6.73, 19.94], [-0.0, 7.86, 19.94], [0.0, 4.47, 21.57], [1.58, 5.61, 21.52], [1.56, 6.71, 23.14], [-0.0, 7.86, 23.12], [0.04, 4.53, 24.8], [1.57, 5.58, 24.69], [-4.77, 6.96, 7.45], [-3.18, 7.86, 7.22], [0.0, 9.01, 8.78], [1.59, 10.11, 8.82], [-4.77, 6.75, 10.43], [0.0, 12.38, 10.4], [0.0, 8.99, 11.99], [1.59, 10.12, 11.99], [1.59, 11.24, 13.58], [0.0, 12.37, 13.58], [3.18, 8.99, 15.17], [1.59, 10.12, 15.17], [-4.77, 6.74, 16.76], [-3.18, 7.87, 16.76], [0.0, 8.99, 18.35], [1.59, 10.12, 18.35], [-4.77, 6.75, 19.93], [0.0, 12.37, 19.93], [0.0, 9.01, 21.5], [1.59, 10.13, 21.51], [-4.77, 6.82, 23.1], [-0.01, 12.39, 23.1], [-0.03, 9.24, 24.46], [1.58, 10.18, 24.62], [-1.59, 2.47, 7.45], [0.0, 3.36, 7.22], [3.18, 4.51, 8.78], [4.77, 5.61, 8.82], [-1.59, 2.26, 10.43], [3.18, 7.88, 10.4], [3.18, 4.5, 11.99], [4.77, 5.62, 11.99], [4.77, 6.74, 13.58], [3.18, 7.87, 13.58], [6.36, 4.5, 15.17], [4.77, 5.62, 15.17], [-1.59, 2.25, 16.76], [0.0, 3.37, 16.76], [3.18, 4.5, 18.35], [4.77, 5.62, 18.35], [4.77, 6.75, 19.94], [3.17, 7.86, 19.92], [3.17, 4.5, 21.51], [4.76, 5.63, 21.52], [4.77, 6.73, 23.16], [3.17, 7.82, 23.06], [3.18, 4.7, 24.51], [4.77, 5.6, 24.74], [3.21, 2.63, 50.45], [-1.75, 9.62, 49.19], [0.07, 3.69, 48.86], [-4.53, 10.2, 48.29], [-1.85, 6.42, 47.16], [1.42, 5.15, 47.07], [-3.34, 8.52, 46.37], [2.91, 3.04, 46.27], [-2.95, 4.59, 45.14], [-4.69, 7.05, 44.61], [-0.17, 3.99, 44.3], [-1.53, 5.96, 42.95], [1.65, 1.46, 42.31], [-3.34, 8.49, 40.97], [1.67, 4.79, 40.66], [-2.95, 11.33, 40.13], [-3.43, 5.28, 38.96], [-0.16, 4.0, 38.88], [-1.75, 9.62, 38.18], [1.33, 1.91, 38.11], [-1.36, 5.72, 36.94], [-3.1, 8.18, 36.4], [-1.76, 2.86, 36.1], [0.06, 7.08, 34.75], [3.24, 2.58, 34.11], [-1.75, 9.61, 32.77], [0.08, 3.67, 32.46], [-4.54, 10.2, 31.92], [-1.79, 6.43, 30.7], [1.42, 5.1, 30.65], [-3.35, 8.52, 29.96], [2.93, 3.01, 29.91], [-2.83, 4.63, 28.7], [-4.74, 7.04, 28.21], [-0.15, 3.99, 27.62], [-1.85, 6.84, 26.39], [0.03, 0.38, 50.45], [-4.93, 7.37, 49.19], [3.25, 5.94, 48.86], [-1.35, 12.44, 48.29], [1.32, 8.67, 47.16], [-1.76, 2.9, 47.07], [-0.16, 10.76, 46.37], [-0.27, 0.79, 46.27], [0.23, 6.84, 45.14], [-1.51, 9.3, 44.61], [3.01, 6.24, 44.3], [1.65, 8.21, 42.95], [4.83, 3.71, 42.31], [-0.16, 10.74, 40.97], [-1.51, 2.54, 40.66], [-6.13, 9.08, 40.13], [-0.25, 7.53, 38.96], [3.01, 6.24, 38.88], [-4.93, 7.38, 38.18], [4.51, 4.15, 38.11], [1.82, 7.96, 36.94], [0.08, 10.42, 36.4], [1.42, 5.11, 36.1], [-3.12, 4.84, 34.75], [0.06, 0.33, 34.11], [-4.93, 7.36, 32.77], [3.26, 5.92, 32.46], [-1.36, 12.44, 31.94], [1.4, 8.6, 30.68], [-1.71, 2.87, 30.66], [-0.1, 10.74, 30.06], [-0.24, 0.75, 29.91], [0.22, 6.79, 28.63], [-1.52, 9.41, 28.22], [3.06, 6.14, 28.03], [1.91, 8.15, 26.61]], "largest_force_eV_per_A": 0.053}, "run_times": ["structure search with the learned potential PET-MAD and D3 (216 atoms): 330 s on 16 vCPUs (Intel Xeon).", "r²SCAN+rVV10 potentials and edges of a bulk crystal in our DFT code, 2 runs (2 to 12 atoms): 6 to 13 s each on 16 vCPUs (AMD EPYC, Intel Xeon).", "HSE06 band edges of a bulk crystal in our DFT code, 2 runs (2 to 12 atoms): 4 to 47 s each on 16 vCPUs (AMD EPYC, Intel Xeon).", "r²SCAN+rVV10 relaxation of a slab in our DFT code, 3 runs (72 to 216 atoms): 188 to 853 s each on 16 vCPUs (Intel Xeon).", "r²SCAN+rVV10 single point of a slab in our DFT code, 3 runs (72 to 216 atoms): 148 to 857 s each on 16 vCPUs (Intel Xeon)."]}